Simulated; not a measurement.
{"series": "Ordered monolayers: R = 11-aminoundecyl; bare α-Al₂O₃(0001); 3.41 molecules per nm²", "what_changes": "the head", "about": "These values are gathered from the members' own records, and the series may have further members that aren't given here. A pair of members is compared in the methods that have both. The methods disagree on it if two put it in opposite orders, each by more than any stated margin, and it's otherwise too close to tell if one is within that margin. Signs are counted likewise. A percentage is null where the mean size is within the margin. Agreement between methods doesn't show that they're right.", "quantities": [{"quantity": "the energy of the equation, per molecule, in eV", "methods_and_checks": ["Plane-wave PAW DFT in VASP 6.6.1, at 0 K with no vibrations. rev-vdW-DF2 relaxed the structures, and r²SCAN+rVV10, optB88-vdW and BEEF-vdW are single points on those. These calculations missed our marks against measured monolayers, as their changes of work function are off by 69 to 87%, mostly too negative, and their energies are unchecked. A second, harder search of 55 random layers found a packing over 0.1 eV lower for 3 of them, by up to 0.3 eV (16%). It moved their changes of work function, which depend strongly on the packing, by about 0.14 eV (12%) on average, and by up to 1.6 eV."], "members": [{"member": "R–COOH → RCOO* + H*", "rev-vdW-DF2": -3.24, "r²SCAN+rVV10": -3.35, "optB88-vdW": -3.77, "BEEF-vdW": -2.97}, {"member": "R–PO(OH)₂ → RPO₃H* + H*", "note": "Protons moved as it relaxed. In each cell the molecules have given 3 to the face, where by the equation they give 2. The values are of the relaxed structure. One of the face's Al has moved by 1.9 Å under the layer, and the values include that change of the face.", "rev-vdW-DF2": -4.44, "r²SCAN+rVV10": -4.65, "optB88-vdW": -5.0, "BEEF-vdW": -4.06}, {"member": "R–SH → RS* + H*", "rev-vdW-DF2": -2.33, "r²SCAN+rVV10": -2.44, "optB88-vdW": -2.79, "BEEF-vdW": -1.98}], "agreement": {"margin": 0.1, "all methods": {"on_each_member's_sign": {"agree": 3, "disagree": 0}, "on_each_pair's_order": {"agree": 3, "disagree": 0}}, "r²SCAN+rVV10 against rev-vdW-DF2": {"on_each_member's_sign": {"agree": 3, "disagree": 0}, "on_each_pair's_order": {"agree": 3, "disagree": 0}, "mean_difference": -0.143, "mean_absolute_difference_as_percent_of_the_mean_size": 4.3, "mean_absolute_difference_in_changes_between_members_as_percent_of_their_mean_size": 4.7}, "optB88-vdW against rev-vdW-DF2": {"on_each_member's_sign": {"agree": 3, "disagree": 0}, "on_each_pair's_order": {"agree": 3, "disagree": 0}, "mean_difference": -0.517, "mean_absolute_difference_as_percent_of_the_mean_size": 15.5, "mean_absolute_difference_in_changes_between_members_as_percent_of_their_mean_size": 4.7}, "BEEF-vdW against rev-vdW-DF2": {"on_each_member's_sign": {"agree": 3, "disagree": 0}, "on_each_pair's_order": {"agree": 3, "disagree": 0}, "mean_difference": 0.333, "mean_absolute_difference_as_percent_of_the_mean_size": 10.0, "mean_absolute_difference_in_changes_between_members_as_percent_of_their_mean_size": 5.2}}}, {"quantity": "the change of work function, in eV", "methods_and_checks": ["Plane-wave PAW DFT in VASP 6.6.1, at 0 K with no vibrations. rev-vdW-DF2 relaxed the structures, and r²SCAN+rVV10, optB88-vdW and BEEF-vdW are single points on those. These calculations missed our marks against measured monolayers, as their changes of work function are off by 69 to 87%, mostly too negative, and their energies are unchecked. A second, harder search of 55 random layers found a packing over 0.1 eV lower for 3 of them, by up to 0.3 eV (16%). It moved their changes of work function, which depend strongly on the packing, by about 0.14 eV (12%) on average, and by up to 1.6 eV."], "members": [{"member": "R–COOH → RCOO* + H*", "rev-vdW-DF2": -1.4, "r²SCAN+rVV10": -1.38, "optB88-vdW": -1.4, "BEEF-vdW": -1.31}, {"member": "R–PO(OH)₂ → RPO₃H* + H*", "note": "Protons moved as it relaxed. In each cell the molecules have given 3 to the face, where by the equation they give 2. The values are of the relaxed structure. One of the face's Al has moved by 1.9 Å under the layer, and the values include that change of the face.", "rev-vdW-DF2": -0.52, "r²SCAN+rVV10": -0.43, "optB88-vdW": -0.51, "BEEF-vdW": -0.4}, {"member": "R–SH → RS* + H*", "rev-vdW-DF2": 1.31, "r²SCAN+rVV10": 1.44, "optB88-vdW": 1.33, "BEEF-vdW": 1.41}], "agreement": {"margin": 0.3, "all methods": {"on_each_member's_sign": {"agree": 3, "disagree": 0}, "on_each_pair's_order": {"agree": 3, "disagree": 0}}, "r²SCAN+rVV10 against rev-vdW-DF2": {"on_each_member's_sign": {"agree": 3, "disagree": 0}, "on_each_pair's_order": {"agree": 3, "disagree": 0}, "mean_difference": 0.08, "mean_absolute_difference_as_percent_of_the_mean_size": 7.4, "mean_absolute_difference_in_changes_between_members_as_percent_of_their_mean_size": 4.1}, "optB88-vdW against rev-vdW-DF2": {"on_each_member's_sign": {"agree": 3, "disagree": 0}, "on_each_pair's_order": {"agree": 3, "disagree": 0}, "mean_difference": 0.01, "mean_absolute_difference_as_percent_of_the_mean_size": 0.9, "mean_absolute_difference_in_changes_between_members_as_percent_of_their_mean_size": 0.7}, "BEEF-vdW against rev-vdW-DF2": {"on_each_member's_sign": {"agree": 3, "disagree": 0}, "on_each_pair's_order": {"agree": 3, "disagree": 0}, "mean_difference": 0.103, "mean_absolute_difference_as_percent_of_the_mean_size": 9.6, "mean_absolute_difference_in_changes_between_members_as_percent_of_their_mean_size": 1.1}}}]}